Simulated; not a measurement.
{"property": "local vibrational modes of a defect", "host": "4H-SiC", "formula": "SiC", "defect": "B on a site of C paired with Cl on a site of C", "symbol": "B_C–Cl_C", "charge": "0", "space_group_of_the_host": "P6_3mc", "series": ["Local modes of B on a site of C paired with another defect, in 4H-SiC", "Local modes of B_C–Cl_C in 4H-SiC, by charge", "Local modes of B_C–Cl_C(0) across hosts"], "method": "Every value is calculated by DFT, and not measured, in the plane-wave PAW program VASP 6.6.1, and is in the meta-GGA r²SCAN unless it's under another method's name. The cell has 96 sites, on the lattice of r²SCAN in our DFT code, with one mean-value k-point, a cutoff of 500 eV and the PAW files B_GW, C_GW_new, Cl_GW and Si. Each run began with a rough one in PBEsol. The form and spin that it starts from were the lowest at this charge in HSE06, in a search of many sites, shapes and spins in our DFT code, on an earlier build, in which this charge is stable for some Fermi levels. That leaves out states whose carrier spreads into the host's bands. Such a search misses a lower form in about 4% of cases. r²SCAN relaxed that start, and moved the light atom (B#1) by ±0.02 Å along three axes. The other force constants began as the perfect supercell's in r²SCAN, with guessed springs for new bonds. Those that a local mode needs were then calculated, by further moves along it, until at least 95% of it lay along calculated moves. That analysis is by our own code. To compare methods, the screened hybrid HSE06 and the GGAs PBEsol and RPBE were each set to relax the defect in that cell, and to move it there along the highest of those modes, up to three (only the highest of a degenerate set), allowing for a small change in their shape. All keep that one lattice. Each method's own would change its values. There is no dispersion term, spin–orbit coupling, temperature or zero-point expansion of the lattice.", "lab_check": "For modes of heavier atoms, r²SCAN passed a check against 45 measured lines in semiconductors, with none in an oxide. It found no mode for one. Its harmonic values of the rest were 2.0% off on average and 9% at worst, and its changes between defects in one host were 8% off, with the right sign in 269 of the 270 that were over 3%. HSE06 was about 2% off, and PBEsol and RPBE 3 to 4% too low. Over both H and heavier atoms, 45 isotope shifts were 4.6% off. Most of the measured lines were read in abstracts, reviews and tables, and no mode in a gap of the host's bands was among them.", "known_error": "In 95 defects in oxides, nitrides and other crystals with wide gaps, a cell of about twice this size changed local modes by 0.5% on average and 2.6% at most, but for one that relaxed otherwise. A 2×2×2 k-mesh changed those of about 120 defects by 0.2% on average and 3% at most. Harder PAW files at 950 eV changed 115 defects' modes by 0.5% on average and 7% at most. Moving every atom changed three defects' by at most 0.2%. A mode near a band's edge can count as local in one cell and not in another, and one can be missed if it's weakly localised, above all in a gap, or if it lies mostly on a displaced neighbour. Under 1,000 cm⁻¹ HSE06's values, which come from its forces, are now and then rough. ", "definitions": "A local mode here lies outside the perfect crystal's phonon bands (over 1% above their top, or in a gap and 2.5% clear of them), and has at least 30% of its kinetic energy on the light atoms and their neighbours. The defect's other atoms may have modes of their own, which are given apart, and only where they were calculated and lie over 2% above the bands. The point group is that of the atoms within about 3 Å of the defect, to 0.05 Å. Modes that it makes degenerate are given as one, at their mean, since the cell's shape and its k-points can split them, and can lower the point group too. Wavenumbers are harmonic unless they're called anharmonic, and are for each element's commonest isotope. Whether a mode shows in infrared absorption or Raman scattering isn't calculated. A light atom's force constants and own wavenumbers are with every other atom held, along its three principal axes, and aren't lines of a spectrum. Its quartiles are those of the wavenumbers among which its kinetic energy along that axis is shared once all atoms move. Inside the host's bands these are rough, since they rest mostly on the perfect crystal's force constants, and are no sharp lines. A small v is a vacancy.", "structure_in_r²SCAN": {"shape": "One Cl lies on a 4-fold site of C, with 4 Si at 2.24 to 2.55 Å. One B lies on a 4-fold site of C, with 4 Si at 1.85 to 1.93 Å. Those two atoms are 3.16 Å apart. Of the host's other atoms, these have drawn together: Si–Si from 3.08 to 2.50 Å, Si–Si from 3.08 to 2.52 Å and Si–Si from 3.08 to 2.52 Å.", "point_group": "C1", "atoms_Å": {"B#1": "0.000 0.000 0.000", "Si#2": "1.583 0.914 0.284", "Si#3": "-1.547 0.922 0.633", "Si#4": "0.027 -1.803 0.627", "Si#5": "0.028 0.013 -1.932", "Si#6": "1.570 3.345 3.395", "Cl#7": "1.584 0.925 2.578"}, "largest_force_left_eV/Å": 0.01}, "electrons_in_r²SCAN": {"net_spin_μB": 0, "least_gap_within_one_spin_at_the_k_point_eV": 1.1, "energies_of_other_net_spins_above_it_unrelaxed_eV": {"2 μB": 0.78}}, "top_of_the_host's_phonon_bands_in_r²SCAN": "956 cm⁻¹, from the force constants of a perfect cell of 160 sites. Those lack the long-range field of the longest longitudinal optical waves, which may lie higher, or in a gap. Without that field a gap among the optical bands can also close, and a mode in it then isn't listed.", "local_modes": [{"r²SCAN_wavenumber_cm⁻¹": 981, "degeneracy": 1, "lies": "3% above the host's phonon bands, but so near them that the longest longitudinal optical waves, which the cell lacks, may reach it", "motion": "It mainly stretches Si#2–B#1.", "shares_of_its_kinetic_energy": {"B#1": 0.66, "Si#2": 0.13}, "moves_for_a_longest_of_1": {"B#1": "-0.85 -0.51 0.16", "Si#2": "0.24 0.14 0.01", "Si#3": "0.08 -0.02 -0.03", "Si#4": "0.03 0.08 -0.03", "Si#5": "0.03 0.02 -0.04"}, "changes_of_bonds_with_those_moves": {"B#1–Si#2": 1.23, "B#1–Si#3": -0.58, "B#1–Si#4": -0.6, "B#1–Si#5": 0.21}, "direction_of_B#1's_move": "81° from the c axis", "isotopes_in_r²SCAN": [{"change": "¹⁰B in place of ¹¹B at B#1", "wavenumber_cm⁻¹": 1015, "shift_cm⁻¹": 33.5}, {"change": "³⁰Si in place of ²⁸Si at Si#2", "wavenumber_cm⁻¹": 977, "shift_cm⁻¹": -4.1}], "by_method_cm⁻¹": {"r²SCAN": 981, "HSE06": 984, "PBEsol": 961, "RPBE": 970}, "methods'_range_as_%_of_their_mean": 2.3}], "light_atoms_in_r²SCAN": [{"atom": "B#1", "neighbours_Å": {"Si#2": 1.851, "Si#3": 1.909, "Si#4": 1.909, "Si#5": 1.932}, "principal_axes": [{"axis": "-0.84 -0.50 0.22", "force_constant_eV/Å²": 31.7, "own_wavenumber_cm⁻¹": 885, "quartiles_cm⁻¹": [880, 980, 980]}, {"axis": "-0.51 0.86 0.01", "force_constant_eV/Å²": 27.3, "own_wavenumber_cm⁻¹": 821, "quartiles_cm⁻¹": [820, 890, 920]}, {"axis": "0.19 0.11 0.98", "force_constant_eV/Å²": 22.7, "own_wavenumber_cm⁻¹": 749, "quartiles_cm⁻¹": [760, 800, 830]}]}], "bonds_by_method_Å": {"mean from B#1 to Si#2, Si#3 and Si#4": {"r²SCAN": 1.889, "HSE06": 1.891, "PBEsol": 1.892, "RPBE": 1.89}}, "host_crystal": {"primitive_cell_Å": ["3.0779 0.0000 0.0000", "-1.5390 2.6655 0.0000", "0.0000 0.0000 10.0772"], "supercell_matrices": {"96 sites": [[4, 2, 0], [-2, 2, 0], [1, 2, 1]]}}, "run_times": ["r²SCAN relaxation, force constants and local modes, in VASP, in the small cell (96 atoms): 1,791 s on 16 vCPUs (Intel Xeon).", "HSE06 relaxation and displacements, in VASP, in the small cell (96 atoms): 764 s on 32 vCPUs (Intel Xeon).", "PBEsol relaxation and displacements, in VASP, in the small cell (96 atoms): 245 s on 16 vCPUs (AMD EPYC).", "RPBE relaxation and displacements, in VASP, in the small cell (96 atoms): 258 s on 16 vCPUs (AMD EPYC).", "r²SCAN single point at another spin, in VASP, in the small cell (96 atoms): 102 s on 16 vCPUs (AMD EPYC)."]}